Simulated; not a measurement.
{"series": "On α-AlF₃(01-12) at its sixfold site, one Al atom takes one NMe₃ after another", "what_changes": "their number", "about": "These values are gathered from the members' own records, and the series may have further members that aren't given here. A pair of members is compared in the methods that have both. The methods disagree on it if two put it in opposite orders, each by more than any stated margin, and it's otherwise too close to tell if one is within that margin. Signs are counted likewise. A percentage is null where the mean size is within the margin. Agreement between methods doesn't show that they're right.", "quantities": [{"quantity": "the energy to take up the last ligand, in eV", "methods_and_checks": ["A model of a step in thermal atomic layer etching. Materials and reagents are varied systematically, so this pair needn't be a known or workable etch. Each value is the energy of its equation's right side less the left, so a large positive one is a very unfavourable step. What isn't in square brackets is a gas. Each gas is the one written molecule, though some would condense or form dimers, as those of Al and Ga do strongly. Plane-wave PAW DFT, with no zero-point terms. Learned potentials proposed the structures, r²SCAN+rVV10 converged them, and any other method is a single point on those. RPBE has no dispersion term, so can put a state that dispersion binds, as it does a large adsorbed molecule, far too high. This sort of step hasn't been checked against measurements on surfaces. With two or more ligands on the atom, one search alone can miss a far lower form. "], "members": [{"member": "1", "note": "[surface] + NMe₃ → [Al with 1 NMe₃]. With 1 NMe₃, 1 of the surface's own F has gone to a new site, and that state's energy includes this, on which the methods can differ much. NMe₃ is trimethylamine. By a learned potential, the surface with 1 NMe₃ on its Al atom is metastable by about 0.3 eV.", "r²SCAN+rVV10": -1.72, "HSE06-D3(BJ)": -1.54, "rev-vdW-DF2": -1.48, "RPBE": -0.35, "ωB97M-V": -1.72}, {"member": "2", "note": "[Al with 1 NMe₃] + NMe₃ → [Al with 2 NMe₃]. With 1 NMe₃, 1 of the surface's own F has gone to a new site, and that state's energy includes this, on which the methods can differ much. With 2 NMe₃, the Al atom has moved 3.4 Å from its site, and is already partly removed. In r²SCAN+rVV10 the last NMe₃'s uptake costs energy. Only forms that hold it on this Al atom were counted, so that state may be a forced one, whose energy includes the cost of opening the site, or a lower form was missed. The bonds that tie the atom to the surface fall from 5 to 3. NMe₃ is trimethylamine. By a learned potential, the surface with 2 NMe₃ on its Al atom is metastable by about 2.2 eV.", "r²SCAN+rVV10": 0.35, "HSE06-D3(BJ)": 0.31, "rev-vdW-DF2": 0.19, "RPBE": 0.46, "ωB97M-V": 0.25}], "agreement": {"margin": 0.03, "all methods but RPBE": {"on_each_member's_sign": {"agree": 2, "disagree": 0}, "on_each_pair's_order": {"agree": 1, "disagree": 0}}, "all methods": {"on_each_member's_sign": {"agree": 2, "disagree": 0}, "on_each_pair's_order": {"agree": 1, "disagree": 0}}, "HSE06-D3(BJ) against r²SCAN+rVV10": {"on_each_member's_sign": {"agree": 2, "disagree": 0}, "on_each_pair's_order": {"agree": 1, "disagree": 0}, "mean_difference": 0.07, "mean_absolute_difference_as_percent_of_the_mean_size": 10.6, "mean_absolute_difference_in_changes_between_members_as_percent_of_their_mean_size": 10.6}, "rev-vdW-DF2 against r²SCAN+rVV10": {"on_each_member's_sign": {"agree": 2, "disagree": 0}, "on_each_pair's_order": {"agree": 1, "disagree": 0}, "mean_difference": 0.04, "mean_absolute_difference_as_percent_of_the_mean_size": 19.3, "mean_absolute_difference_in_changes_between_members_as_percent_of_their_mean_size": 19.3}, "ωB97M-V against r²SCAN+rVV10": {"on_each_member's_sign": {"agree": 2, "disagree": 0}, "on_each_pair's_order": {"agree": 1, "disagree": 0}, "mean_difference": -0.05, "mean_absolute_difference_as_percent_of_the_mean_size": 4.8, "mean_absolute_difference_in_changes_between_members_as_percent_of_their_mean_size": 4.8}, "RPBE against r²SCAN+rVV10": {"on_each_member's_sign": {"agree": 2, "disagree": 0}, "on_each_pair's_order": {"agree": 1, "disagree": 0}, "mean_difference": 0.74, "mean_absolute_difference_as_percent_of_the_mean_size": 71.5, "mean_absolute_difference_in_changes_between_members_as_percent_of_their_mean_size": 60.9}}}, {"quantity": "the energy for the atom to leave with its ligands, in eV", "methods_and_checks": ["A model of a step in thermal atomic layer etching. Materials and reagents are varied systematically, so this pair needn't be a known or workable etch. Each value is the energy of its equation's right side less the left, so a large positive one is a very unfavourable step. What isn't in square brackets is a gas. Each gas is the one written molecule, though some would condense or form dimers, as those of Al and Ga do strongly. Plane-wave PAW DFT, with no zero-point terms. Learned potentials proposed the structures, r²SCAN+rVV10 converged them, and any other method is a single point on those. RPBE has no dispersion term, so can put a state that dispersion binds, as it does a large adsorbed molecule, far too high. This sort of step hasn't been checked against measurements on surfaces. With two or more ligands on the atom, one search alone can miss a far lower form. "], "members": [{"member": "1", "note": "[Al with 1 NMe₃] → [vacancy] + AlF₃(NMe₃). With 1 NMe₃, 1 of the surface's own F has gone to a new site, and that state's energy includes this, on which the methods can differ much. By a learned potential, the surface with 1 NMe₃ on its Al atom is metastable by about 0.3 eV. In r²SCAN+rVV10 the vacancy can heal by 0.8 eV.", "r²SCAN+rVV10": 5.36, "HSE06-D3(BJ)": 4.84, "rev-vdW-DF2": 4.39, "RPBE": 2.17, "ωB97M-V": 5.18}, {"member": "2", "note": "[Al with 2 NMe₃] → [vacancy] + AlF₃(NMe₃)₂. With 2 NMe₃, the Al atom has moved 3.4 Å from its site, and is already partly removed. In r²SCAN+rVV10 the last NMe₃'s uptake costs energy. Only forms that hold it on this Al atom were counted, so that state may be a forced one, whose energy includes the cost of opening the site, or a lower form was missed. The bonds that tie the atom to the surface fall from 5 to 3. By a learned potential, the surface with 2 NMe₃ on its Al atom is metastable by about 2.2 eV. In r²SCAN+rVV10 the vacancy can heal by 0.8 eV.", "r²SCAN+rVV10": 3.92, "HSE06-D3(BJ)": 3.6, "rev-vdW-DF2": 3.29, "RPBE": 1.33, "ωB97M-V": 3.88}], "agreement": {"margin": 0.03, "all methods but RPBE": {"on_each_member's_sign": {"agree": 2, "disagree": 0}, "on_each_pair's_order": {"agree": 1, "disagree": 0}}, "all methods": {"on_each_member's_sign": {"agree": 2, "disagree": 0}, "on_each_pair's_order": {"agree": 1, "disagree": 0}}, "HSE06-D3(BJ) against r²SCAN+rVV10": {"on_each_member's_sign": {"agree": 2, "disagree": 0}, "on_each_pair's_order": {"agree": 1, "disagree": 0}, "mean_difference": -0.42, "mean_absolute_difference_as_percent_of_the_mean_size": 9.1, "mean_absolute_difference_in_changes_between_members_as_percent_of_their_mean_size": 13.9}, "rev-vdW-DF2 against r²SCAN+rVV10": {"on_each_member's_sign": {"agree": 2, "disagree": 0}, "on_each_pair's_order": {"agree": 1, "disagree": 0}, "mean_difference": -0.8, "mean_absolute_difference_as_percent_of_the_mean_size": 17.2, "mean_absolute_difference_in_changes_between_members_as_percent_of_their_mean_size": 23.6}, "ωB97M-V against r²SCAN+rVV10": {"on_each_member's_sign": {"agree": 2, "disagree": 0}, "on_each_pair's_order": {"agree": 1, "disagree": 0}, "mean_difference": -0.11, "mean_absolute_difference_as_percent_of_the_mean_size": 2.4, "mean_absolute_difference_in_changes_between_members_as_percent_of_their_mean_size": 9.7}, "RPBE against r²SCAN+rVV10": {"on_each_member's_sign": {"agree": 2, "disagree": 0}, "on_each_pair's_order": {"agree": 1, "disagree": 0}, "mean_difference": -2.89, "mean_absolute_difference_as_percent_of_the_mean_size": 62.3, "mean_absolute_difference_in_changes_between_members_as_percent_of_their_mean_size": 41.7}}}, {"quantity": "the energy of the whole removal from this site, in eV", "methods_and_checks": ["A model of a step in thermal atomic layer etching. Materials and reagents are varied systematically, so this pair needn't be a known or workable etch. Each value is the energy of its equation's right side less the left, so a large positive one is a very unfavourable step. What isn't in square brackets is a gas. Each gas is the one written molecule, though some would condense or form dimers, as those of Al and Ga do strongly. Plane-wave PAW DFT, with no zero-point terms. Learned potentials proposed the structures, r²SCAN+rVV10 converged them, and any other method is a single point on those. RPBE has no dispersion term, so can put a state that dispersion binds, as it does a large adsorbed molecule, far too high. This sort of step hasn't been checked against measurements on surfaces. With two or more ligands on the atom, one search alone can miss a far lower form. "], "members": [{"member": "1", "note": "[surface] + NMe₃ → [vacancy] + AlF₃(NMe₃). In r²SCAN+rVV10 the vacancy can heal by 0.8 eV.", "r²SCAN+rVV10": 3.63, "HSE06-D3(BJ)": 3.3, "rev-vdW-DF2": 2.91, "RPBE": 1.82, "ωB97M-V": 3.46}, {"member": "2", "note": "[surface] + 2 NMe₃ → [vacancy] + AlF₃(NMe₃)₂. In r²SCAN+rVV10 the vacancy can heal by 0.8 eV.", "r²SCAN+rVV10": 2.54, "HSE06-D3(BJ)": 2.37, "rev-vdW-DF2": 2.01, "RPBE": 1.43, "ωB97M-V": 2.41}], "agreement": {"margin": 0.03, "all methods but RPBE": {"on_each_member's_sign": {"agree": 2, "disagree": 0}, "on_each_pair's_order": {"agree": 1, "disagree": 0}}, "all methods": {"on_each_member's_sign": {"agree": 2, "disagree": 0}, "on_each_pair's_order": {"agree": 1, "disagree": 0}}, "HSE06-D3(BJ) against r²SCAN+rVV10": {"on_each_member's_sign": {"agree": 2, "disagree": 0}, "on_each_pair's_order": {"agree": 1, "disagree": 0}, "mean_difference": -0.25, "mean_absolute_difference_as_percent_of_the_mean_size": 8.1, "mean_absolute_difference_in_changes_between_members_as_percent_of_their_mean_size": 14.7}, "rev-vdW-DF2 against r²SCAN+rVV10": {"on_each_member's_sign": {"agree": 2, "disagree": 0}, "on_each_pair's_order": {"agree": 1, "disagree": 0}, "mean_difference": -0.625, "mean_absolute_difference_as_percent_of_the_mean_size": 20.3, "mean_absolute_difference_in_changes_between_members_as_percent_of_their_mean_size": 17.4}, "ωB97M-V against r²SCAN+rVV10": {"on_each_member's_sign": {"agree": 2, "disagree": 0}, "on_each_pair's_order": {"agree": 1, "disagree": 0}, "mean_difference": -0.15, "mean_absolute_difference_as_percent_of_the_mean_size": 4.9, "mean_absolute_difference_in_changes_between_members_as_percent_of_their_mean_size": 3.7}, "RPBE against r²SCAN+rVV10": {"on_each_member's_sign": {"agree": 2, "disagree": 0}, "on_each_pair's_order": {"agree": 1, "disagree": 0}, "mean_difference": -1.46, "mean_absolute_difference_as_percent_of_the_mean_size": 47.3, "mean_absolute_difference_in_changes_between_members_as_percent_of_their_mean_size": 64.2}}}, {"quantity": "the energy of the whole removal from the bulk crystal, in eV", "methods_and_checks": ["A model of a step in thermal atomic layer etching. Materials and reagents are varied systematically, so this pair needn't be a known or workable etch. Each value is the energy of its equation's right side less the left, so a large positive one is a very unfavourable step. What isn't in square brackets is a gas. Each gas is the one written molecule, though some would condense or form dimers, as those of Al and Ga do strongly. Plane-wave PAW DFT, with no zero-point terms. Learned potentials proposed the structures, r²SCAN+rVV10 converged them, and any other method is a single point on those. RPBE has no dispersion term, so can put a state that dispersion binds, as it does a large adsorbed molecule, far too high. This sort of step hasn't been checked against measurements on surfaces. With two or more ligands on the atom, one search alone can miss a far lower form. "], "members": [{"member": "1", "note": "[Al's share of the crystal] + NMe₃ → AlF₃(NMe₃).", "r²SCAN+rVV10": 1.31, "HSE06-D3(BJ)": 1.13, "rev-vdW-DF2": 0.93, "RPBE": 0.31, "ωB97M-V": 1.19}, {"member": "2", "note": "[Al's share of the crystal] + 2 NMe₃ → AlF₃(NMe₃)₂.", "r²SCAN+rVV10": 0.21, "HSE06-D3(BJ)": 0.2, "rev-vdW-DF2": 0.02, "RPBE": -0.07, "ωB97M-V": 0.14}], "agreement": {"margin": 0.03, "all methods but RPBE": {"on_each_member's_sign": {"agree": 1, "disagree": 0, "too_close_to_tell": 1}, "on_each_pair's_order": {"agree": 1, "disagree": 0}}, "all methods": {"on_each_member's_sign": {"agree": 1, "disagree": 1}, "on_each_pair's_order": {"agree": 1, "disagree": 0}}, "HSE06-D3(BJ) against r²SCAN+rVV10": {"on_each_member's_sign": {"agree": 2, "disagree": 0}, "on_each_pair's_order": {"agree": 1, "disagree": 0}, "mean_difference": -0.095, "mean_absolute_difference_as_percent_of_the_mean_size": 12.5, "mean_absolute_difference_in_changes_between_members_as_percent_of_their_mean_size": 15.5}, "rev-vdW-DF2 against r²SCAN+rVV10": {"on_each_member's_sign": {"agree": 1, "disagree": 0, "too_close_to_tell": 1}, "on_each_pair's_order": {"agree": 1, "disagree": 0}, "mean_difference": -0.285, "mean_absolute_difference_as_percent_of_the_mean_size": 37.5, "mean_absolute_difference_in_changes_between_members_as_percent_of_their_mean_size": 17.3}, "ωB97M-V against r²SCAN+rVV10": {"on_each_member's_sign": {"agree": 2, "disagree": 0}, "on_each_pair's_order": {"agree": 1, "disagree": 0}, "mean_difference": -0.095, "mean_absolute_difference_as_percent_of_the_mean_size": 12.5, "mean_absolute_difference_in_changes_between_members_as_percent_of_their_mean_size": 4.5}, "RPBE against r²SCAN+rVV10": {"on_each_member's_sign": {"agree": 1, "disagree": 1}, "on_each_pair's_order": {"agree": 1, "disagree": 0}, "mean_difference": -0.64, "mean_absolute_difference_as_percent_of_the_mean_size": 84.2, "mean_absolute_difference_in_changes_between_members_as_percent_of_their_mean_size": 65.5}}}]}